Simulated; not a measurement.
{"material": "P6₃/mmc Ru₂B₃(10-11) on Fm-3m SrSe(100)", "family": "metals on semiconductors and insulators", "design": {"substrate": "SrSe", "film": "Ru2B3", "fit": 1}, "method": "One abrupt interface between two stoichiometric slabs in vacuum, at 0 K, with the film strained to the substrate. Indices are on the axes of each space group's standard setting. Each crystal was relaxed beforehand in r²SCAN+rVV10 in VASP. The learned potential PET-MAD ranked its faces and endings, and with D3 chose the arrangement, and but for magnetic metals and some other magnets set the film's thinning and inner displacements and each slab's far face, which DFT holds as they are. r²SCAN+rVV10 in our DFT code (PAW, 480 eV, dipole correction) relaxed up to 6 Å on each side of the interface, and the same atoms of each slab alone, for up to three pairs of endings. The values are those of the pair with the highest work of separation less the cost of its two cuts, which is the potential's less what the bare slabs gain in DFT. Band edges are those of the unstrained bulk crystals in HSE06, plus any spin–orbit shift from r²SCAN in VASP, lined up by the atoms' potentials in each slab's middle, and followed to the interface along any field there.", "check_against_measurements": {"summary": "The barriers were compared with published measurements on 249 pairs, whatever face was measured and with a pair's two barriers related by its measured gap, and were 0.45 eV off for electrons and 0.53 for holes (root mean square), with the largest misses on wide gaps. Their differences between two substrates under one metal beat predicting none, though for electrons only narrowly without the gaps of over 5 eV, but those between two metals on one substrate didn't: they were 0.44 eV off against 0.38, though 70% of those measured at 0.2 eV or more had the right sign. The works were compared with those of 62 pairs, mostly from liquid drops on ceramics or glass and then raised by 28% (the median by which the solid metals' calculated surface energies exceed their liquids' measured surface tensions), and were 0.76 J/m² too high on average, most of all on nitrides, SiC and diamond, and their differences were worse than predicting none (1.04 against 0.54 J/m²). The dipole is unchecked. Where two metals' barriers were calculated to differ by 0.65 eV or more, the measured difference was typically a third of that, so a ranking of metals is the calculation's, and may not hold in real contacts. The 25 electron barriers that were calculated at 0.6 eV or less, with 1.5 eV or more for holes, were 0.5 eV too low on average. About a fifth of the library was added after this comparison: most of its magnets, ordered alloys and semimetals, every crystal of over 24 atoms, and those with Pr, Nd or a noble gas. Eleven electron barriers with those metals, seven of them Cr's, were then 0.77 eV off, or 0.43 without Cr on BN, which was 2.2 eV too low. Three more were stopped unfinished.", "properties": {"electron barrier": {"bar": "missed, with an error in a change of substrate of 0.63 eV, against a bar of 0.40 and 1.31 for predicting no change", "least_change_taken_as_resolved": "0.65 eV"}, "hole barrier": {"bar": "missed, with an error in a change of substrate of 0.80 eV, against a bar of 0.40 and 1.71 for predicting no change", "least_change_taken_as_resolved": "0.8 eV"}}, "failed": {"a barrier's change between two metals on one substrate": "an error of 0.44 eV, against a bar of 0.40 and 0.38 for predicting no change", "work of separation": "an error in a change of 1.04 J/m², against a bar of 0.45 and 0.54 for predicting no change"}}, "known_limit": "Against measurements of liquid metals on crystals with a gap, this method's works of separation did worse than predicting no change. They are those of ideal, clean faces, and can be many times the measured ones, above all on diamond, SiC and nitrides. Our DFT code often warns that a k-mesh, which is shifted off Γ, lacks the crystal's symmetry. For 107 bulk crystals with that warning, the HSE06 gaps were within 0.1 eV of VASP's. Its effect on the slabs is untested.", "warnings": ["Nothing tests how far the two crystals would react in time, or whether this interface could be grown. Other faces, endings or oxygen contents can give very different values."], "substrate": {"formula": "SrSe", "space_group": "Fm-3m", "lattice_lengths_A": [6.251, 6.251, 6.251], "face": "(100)", "cells_in_the_ending": 1, "outer_planes_before_relaxing": "SrSe, SrSe at 3.1 Å", "on_the_relaxed_bare_face": "each element's outermost atom lies at a depth of 0.0 Å for Se and 0.1 Å for Sr", "hse06_gap_eV": 2.94, "r2scan_rvv10_gap_without_spin_orbit_coupling_eV": 2.6, "spin_orbit_coupling_included": true, "bare_ionisation_energy_eV": 4.91, "bare_electron_affinity_eV": 1.97}, "film": {"formula": "Ru2B3", "space_group": "P6_3/mmc", "lattice_lengths_A": [2.907, 2.907, 12.76], "face": "(10-11)", "cells_in_the_ending": 1, "outer_planes_before_relaxing": "Ru, RuB at 0.5 Å, B₂ at 1.0 Å, B₂ at 1.6 Å (the cut goes through a plane of Ru₂, and leaves it partly filled, with Ru)", "on_the_relaxed_bare_face": "each element's outermost atom lies at a depth of 0.0 Å for Ru and 0.5 Å for B", "note": "The lattice lengths are the unstrained crystal's, and the bare levels the strained film's.", "bare_work_function_eV": 4.96}, "fit": "3 cells of Ru₂B₃(10-11) on 6 of SrSe(100), with [1-210] along [011], in 117.2 Å² and 222 atoms; the film is strained by +2.0% and +1.4% in the plane and −1.1% along its normal", "values": {"electron_barrier_eV": 1.48, "hole_barrier_eV": 1.46, "work_of_separation_J_per_m2": 1.34, "shortest_distance_across_A": 2.45, "interface_dipole_eV": 1.51}, "standard_errors": {}, "definitions": {"electron_barrier_eV": "The substrate's conduction edge less the Fermi level.", "hole_barrier_eV": "The Fermi level less the substrate's valence edge.", "work_of_separation_J_per_m2": "The energy to part the interface into two relaxed slabs, with the film still strained.", "shortest_distance_across_A": "The shortest distance between an atom of the substrate and one of the film.", "interface_dipole_eV": "How far joining raises the film's levels against the substrate's, from where a common vacuum level puts them."}, "search": ["the learned potential PET-MAD, with D3's dispersion, relaxed 32 placings of 2 pairs of endings, and has a work of separation of 1.41 J/m² for this one", "SrSe ends, before relaxing and in one cell of its face, in SrSe, SrSe at 3.1 Å", "Ru₂B₃ ends, before relaxing and in one cell of its face, in Ru, RuB at 0.5 Å, B₂ at 1.0 Å, B₂ at 1.6 Å (the cut goes through a plane of Ru₂, and leaves it partly filled, with Ru)"], "other_endings": ["in the same DFT with Ru₂B₃ ending in B₂, RuB at 0.5 Å, Ru₂ at 1.0 Å, RuB at 1.5 Å, which ranks 0.06 J/m² behind: electron barrier 0.95 eV, hole barrier 1.99 eV, dipole +2.33 eV and work of separation 1.13 J/m², with a bare work function of 5.25 eV for Ru₂B₃ and B–Se nearest across (its joined cell's furthest atom, of B, moved 1.41 Å; less sure, for a rearranged joined cell and a rearranged bare slab)"], "bonding": "shortest distance across 2.45 Å (Ru–Se, the film's atom first); contacts within 1.17 times their covalent radii and 0.7 Å of both atoms' shortest: Ru–Se 5.1 per nm² at 2.45–2.70 Å, B–Sr 5.1 per nm² at 2.81–3.25 Å, Ru–Sr 5.1 per nm² at 3.06–3.71 Å", "structure": {"cell_A": [[-8.84, 0.0, 0.0], [-4.42, -13.261, 0.0], [0.0, 0.0, 43.2]], "symbols": "Sr Se Sr Se Sr Se Sr Se Sr Se Sr Se Sr Se Sr Se Sr Se Sr Se Sr Se Sr Se Sr Se Sr Se Sr Se Sr Se Sr Se Sr Se Sr Se Sr Se Sr Se Sr Se Sr Se Sr Se Sr Se Sr Se Sr Se Sr Se Sr Se Sr Se Sr Se Sr Se Sr Se Sr Se Sr Se Sr Se Ru Ru B B B B B B Ru Ru Ru Ru B B B B B B Ru Ru Ru Ru B B B B B B Ru Ru Ru Ru B B B B B B Ru Ru Ru Ru B B B B B B Ru Ru Ru Ru B B B B B B Ru Ru Ru Ru B B B B B B Ru Ru Ru Ru B B B B B B Ru Ru Ru Ru B B B B B B Ru Ru Ru Ru B B B B B B Ru Ru Ru Ru B B B B B B Ru Ru Ru Ru B B B B B B Ru Ru Ru Ru B B B B B B Ru Ru Ru Ru B B B B B B Ru Ru Ru Ru B B B B B B Ru Ru", "substrate_atoms": 72, "positions_from_the_learned_potential_A": [[-6.63, -6.63, 6.81], [-8.84, -8.84, 6.73], [-8.84, -8.84, 9.85], [-6.63, -6.63, 9.87], [-6.63, -6.63, 12.98], [-8.84, -8.84, 12.98], [-8.84, -8.84, 16.11], [-6.63, -6.63, 16.11], [-6.63, -6.57, 19.2], [-8.85, -8.81, 19.12], [-8.67, -8.79, 22.1], [-6.63, -6.58, 22.35], [-6.63, -2.21, 6.81], [-8.84, -4.42, 6.73], [-8.84, -4.42, 9.85], [-6.63, -2.21, 9.87], [-6.63, -2.21, 12.98], [-8.84, -4.42, 12.98], [-8.84, -4.42, 16.11], [-6.63, -2.21, 16.11], [-6.63, -2.23, 19.34], [-8.86, -4.45, 19.34], [-8.85, -4.35, 22.78], [-6.64, -2.22, 22.44], [-11.05, -6.63, 6.81], [-4.42, -8.84, 6.73], [-4.42, -8.84, 9.85], [-2.21, -6.63, 9.87], [-2.21, -6.63, 12.98], [-4.42, -8.84, 12.98], [-4.42, -8.84, 16.11], [-2.21, -6.63, 16.11], [-2.21, -6.6, 19.23], [-4.41, -8.81, 19.12], [-4.58, -8.79, 22.1], [-11.05, -6.83, 22.71], [-2.21, -2.21, 6.81], [-4.42, -4.42, 6.73], [-4.42, -4.42, 9.85], [-2.21, -2.21, 9.87], [-2.21, -2.21, 12.98], [-4.42, -4.42, 12.98], [-4.42, -4.42, 16.11], [-2.21, -2.21, 16.11], [-2.21, -2.21, 19.31], [-4.4, -4.45, 19.35], [-4.42, -4.35, 22.76], [-2.21, -2.22, 22.37], [-6.63, -11.05, 6.81], [-8.84, -13.26, 6.73], [-8.84, -13.26, 9.85], [-6.63, -11.05, 9.87], [-6.63, -11.05, 12.98], [-8.84, -13.26, 12.98], [-8.84, -13.26, 16.11], [-6.63, -11.05, 16.11], [-6.63, -11.11, 19.09], [-8.86, -13.26, 19.27], [-4.43, -0.09, 22.67], [-6.63, -11.07, 21.96], [-11.05, -11.05, 6.81], [-4.42, -13.26, 6.73], [-13.26, -13.26, 9.85], [-11.05, -11.05, 9.87], [-11.05, -11.05, 12.98], [-4.42, -13.26, 12.98], [-4.42, -13.26, 16.11], [-11.05, -11.05, 16.11], [-11.05, -11.09, 19.19], [-13.24, -13.26, 19.27], [-8.85, -0.07, 22.62], [-11.04, -10.87, 22.29], [-2.2, -3.37, 36.47], [-5.15, -6.24, 35.87], [-0.72, -1.93, 36.01], [-5.15, -8.33, 35.53], [-9.57, -4.64, 35.62], [-5.14, -11.2, 34.89], [-6.62, -7.5, 35.05], [-0.73, -0.78, 34.78], [-6.62, -9.64, 34.58], [-9.57, -2.96, 34.1], [-6.62, -12.45, 34.05], [-6.62, -5.75, 33.6], [-2.2, -1.34, 33.69], [-6.62, -7.92, 33.21], [-2.2, -4.17, 33.07], [-6.62, -10.71, 32.66], [-5.15, -6.98, 32.55], [-2.2, -0.26, 32.17], [-5.15, -9.15, 32.11], [-2.2, -2.42, 31.72], [-5.15, -11.96, 31.59], [-2.2, -5.24, 31.19], [-0.73, -0.86, 31.19], [-5.15, -7.41, 30.77], [-9.57, -3.67, 30.65], [-5.15, -10.21, 30.24], [-6.62, -6.47, 30.12], [-5.15, -13.02, 29.69], [-6.62, -8.63, 29.68], [-0.73, -1.93, 29.3], [-6.62, -11.46, 29.16], [-9.56, -4.73, 28.77], [-2.2, -0.35, 28.72], [-6.62, -6.89, 28.32], [-2.2, -3.17, 28.24], [-6.62, -9.68, 27.8], [-5.15, -5.95, 27.67], [-6.62, -12.53, 27.19], [-5.15, -8.11, 27.24], [-2.2, -1.43, 26.85], [-5.15, -10.91, 26.77], [-2.2, -4.23, 26.3], [-5.15, -13.11, 26.1], [-5.15, -6.39, 25.82], [-9.57, -2.64, 25.99], [-5.13, -9.21, 25.28], [-9.58, -5.51, 25.43], [-5.12, -11.93, 24.93], [-6.62, -7.54, 24.81], [-6.62, -10.52, 24.36], [-8.09, -3.37, 36.47], [-2.2, -6.24, 35.87], [-6.61, -1.93, 36.01], [-11.04, -8.33, 35.53], [-6.62, -4.64, 35.62], [-11.04, -11.2, 34.89], [-3.67, -7.5, 35.05], [-6.62, -0.78, 34.78], [-3.67, -9.64, 34.58], [-6.62, -2.96, 34.1], [-12.51, -12.45, 34.05], [-3.68, -5.75, 33.6], [-8.1, -1.34, 33.69], [-3.67, -7.92, 33.21], [-8.1, -4.17, 33.07], [-3.67, -10.71, 32.66], [-11.04, -6.98, 32.55], [-8.09, -0.26, 32.17], [-11.04, -9.15, 32.11], [-8.09, -2.42, 31.72], [-11.04, -11.96, 31.59], [-8.09, -5.24, 31.19], [-6.62, -0.86, 31.19], [-11.04, -7.41, 30.77], [-6.62, -3.67, 30.65], [-11.04, -10.21, 30.24], [-3.67, -6.47, 30.12], [-11.04, -13.02, 29.69], [-3.68, -8.63, 29.69], [-6.62, -1.93, 29.3], [-12.52, -11.46, 29.16], [-6.62, -4.73, 28.76], [-8.1, -0.35, 28.72], [-3.69, -6.89, 28.33], [-8.09, -3.17, 28.23], [-3.68, -9.69, 27.81], [-2.2, -5.95, 27.71], [-12.52, -12.55, 27.19], [-11.04, -8.12, 27.29], [-8.1, -1.44, 26.83], [-11.04, -10.93, 26.81], [-8.1, -4.23, 26.27], [-11.04, -13.15, 26.12], [-2.2, -6.37, 25.92], [-6.62, -2.64, 25.97], [-11.04, -9.22, 25.38], [-6.62, -5.49, 25.37], [-11.05, -12.01, 24.95], [-3.63, -7.56, 24.9], [-3.62, -10.53, 24.42], [-5.15, -3.37, 36.47], [-8.09, -6.24, 35.87], [-3.67, -1.93, 36.01], [-8.09, -8.33, 35.53], [-3.67, -4.64, 35.62], [-8.09, -11.2, 34.89], [-9.57, -7.5, 35.05], [-3.68, -0.78, 34.78], [-9.57, -9.64, 34.58], [-3.67, -2.96, 34.1], [-9.57, -12.45, 34.05], [-9.57, -5.75, 33.6], [-5.15, -1.34, 33.69], [-9.57, -7.92, 33.21], [-5.15, -4.17, 33.07], [-9.57, -10.71, 32.66], [-8.09, -6.98, 32.55], [-5.15, -0.26, 32.17], [-8.09, -9.15, 32.11], [-5.15, -2.42, 31.72], [-8.09, -11.96, 31.59], [-5.15, -5.24, 31.19], [-3.67, -0.86, 31.19], [-8.09, -7.41, 30.77], [-3.67, -3.67, 30.65], [-8.09, -10.21, 30.24], [-9.57, -6.47, 30.12], [-8.09, -13.02, 29.69], [-9.56, -8.63, 29.69], [-3.68, -1.93, 29.3], [-9.57, -11.46, 29.16], [-3.68, -4.73, 28.77], [-5.15, -0.35, 28.72], [-9.56, -6.89, 28.33], [-5.15, -3.17, 28.23], [-9.56, -9.69, 27.81], [-8.09, -5.95, 27.67], [-9.56, -12.55, 27.19], [-8.09, -8.11, 27.24], [-5.14, -1.44, 26.83], [-8.1, -10.9, 26.77], [-5.14, -4.23, 26.27], [-8.09, -13.11, 26.1], [-8.09, -6.39, 25.83], [-3.66, -2.64, 25.99], [-8.12, -9.2, 25.28], [-3.66, -5.51, 25.43], [-8.12, -11.93, 24.93], [-9.61, -7.56, 24.9], [-9.62, -10.53, 24.42]], "relaxed_positions_A": [[-6.63, -6.63, 6.81], [-8.84, -8.84, 6.73], [-8.84, -8.84, 9.85], [-6.63, -6.63, 9.87], [-6.63, -6.63, 12.98], [-8.84, -8.84, 12.98], [-8.84, -8.84, 16.11], [-6.63, -6.63, 16.11], [-6.63, -6.59, 19.2], [-8.84, -8.84, 19.13], [-8.67, -8.84, 22.09], [-6.63, -6.62, 22.36], [-6.63, -2.21, 6.81], [-8.84, -4.42, 6.73], [-8.84, -4.42, 9.85], [-6.63, -2.21, 9.87], [-6.63, -2.21, 12.98], [-8.84, -4.42, 12.98], [-8.84, -4.42, 16.11], [-6.63, -2.21, 16.11], [-6.63, -2.23, 19.32], [-8.86, -4.47, 19.33], [-8.83, -4.37, 22.66], [-6.63, -2.26, 22.39], [-11.05, -6.63, 6.81], [-4.42, -8.84, 6.73], [-4.42, -8.84, 9.85], [-2.21, -6.63, 9.87], [-2.21, -6.63, 12.98], [-4.42, -8.84, 12.98], [-4.42, -8.84, 16.11], [-2.21, -6.63, 16.11], [-2.21, -6.62, 19.22], [-4.41, -8.84, 19.13], [-4.58, -8.84, 22.09], [-11.05, -6.88, 22.75], [-2.21, -2.21, 6.81], [-4.42, -4.42, 6.73], [-4.42, -4.42, 9.85], [-2.21, -2.21, 9.87], [-2.21, -2.21, 12.98], [-4.42, -4.42, 12.98], [-4.42, -4.42, 16.11], [-2.21, -2.21, 16.11], [-2.21, -2.22, 19.32], [-4.4, -4.47, 19.33], [-4.42, -4.37, 22.66], [-2.21, -2.27, 22.38], [-6.63, -11.05, 6.81], [-8.84, -13.26, 6.73], [-8.84, -13.26, 9.85], [-6.63, -11.05, 9.87], [-6.63, -11.05, 12.98], [-8.84, -13.26, 12.98], [-8.84, -13.26, 16.11], [-6.63, -11.05, 16.11], [-6.63, -11.13, 19.09], [-8.86, -13.28, 19.27], [-4.42, -0.15, 22.67], [-6.63, -11.16, 21.99], [-11.05, -11.05, 6.81], [-4.42, -13.26, 6.73], [-13.26, -13.26, 9.85], [-11.05, -11.05, 9.87], [-11.05, -11.05, 12.98], [-4.42, -13.26, 12.98], [-4.42, -13.26, 16.11], [-11.05, -11.05, 16.11], [-11.05, -11.11, 19.19], [-13.24, -13.28, 19.27], [-8.83, -0.15, 22.67], [-11.04, -10.96, 22.34], [-2.2, -3.33, 36.48], [-5.15, -6.2, 35.87], [-0.72, -1.89, 36.01], [-5.15, -8.29, 35.53], [-9.57, -4.6, 35.62], [-5.15, -11.17, 34.89], [-6.62, -7.47, 35.05], [-0.73, -0.75, 34.78], [-6.62, -9.6, 34.58], [-9.57, -2.92, 34.11], [-6.62, -12.41, 34.05], [-6.62, -5.71, 33.6], [-2.2, -1.3, 33.7], [-6.62, -7.88, 33.21], [-2.2, -4.14, 33.07], [-6.62, -10.68, 32.66], [-5.15, -6.95, 32.55], [-2.2, -0.23, 32.17], [-5.15, -9.11, 32.11], [-2.2, -2.38, 31.73], [-5.15, -11.92, 31.59], [-2.2, -5.2, 31.2], [-0.73, -0.83, 31.19], [-5.15, -7.37, 30.77], [-9.57, -3.63, 30.65], [-5.15, -10.18, 30.24], [-6.62, -6.43, 30.12], [-5.15, -12.99, 29.69], [-6.62, -8.6, 29.69], [-0.73, -1.89, 29.3], [-6.62, -11.43, 29.16], [-9.56, -4.69, 28.77], [-2.2, -0.32, 28.73], [-6.62, -6.86, 28.33], [-2.2, -3.12, 28.27], [-6.62, -9.64, 27.79], [-5.15, -5.93, 27.68], [-6.62, -12.52, 27.21], [-5.15, -8.09, 27.26], [-2.2, -1.42, 26.84], [-5.15, -10.9, 26.79], [-2.2, -4.19, 26.34], [-5.16, -13.09, 26.15], [-5.15, -6.36, 25.84], [-9.58, -2.66, 25.95], [-5.14, -9.2, 25.27], [-9.58, -5.49, 25.43], [-5.09, -11.91, 24.95], [-6.62, -7.56, 24.86], [-6.62, -10.53, 24.36], [-8.1, -3.33, 36.48], [-2.2, -6.2, 35.87], [-6.61, -1.89, 36.01], [-11.04, -8.29, 35.53], [-6.62, -4.6, 35.62], [-11.04, -11.17, 34.89], [-3.67, -7.47, 35.05], [-6.62, -0.75, 34.78], [-3.68, -9.6, 34.58], [-6.62, -2.92, 34.11], [-12.51, -12.41, 34.05], [-3.68, -5.71, 33.6], [-8.1, -1.3, 33.7], [-3.68, -7.88, 33.21], [-8.1, -4.14, 33.07], [-3.67, -10.68, 32.66], [-11.04, -6.95, 32.55], [-8.1, -0.23, 32.17], [-11.04, -9.11, 32.11], [-8.1, -2.38, 31.73], [-11.04, -11.92, 31.59], [-8.1, -5.2, 31.2], [-6.62, -0.83, 31.19], [-11.04, -7.37, 30.77], [-6.62, -3.63, 30.65], [-11.04, -10.18, 30.24], [-3.68, -6.43, 30.12], [-11.04, -12.99, 29.69], [-3.69, -8.6, 29.7], [-6.62, -1.89, 29.29], [-12.52, -11.43, 29.17], [-6.62, -4.69, 28.76], [-8.1, -0.33, 28.72], [-3.69, -6.86, 28.34], [-8.1, -3.12, 28.24], [-3.68, -9.65, 27.81], [-2.2, -5.93, 27.72], [-12.52, -12.54, 27.21], [-11.04, -8.1, 27.32], [-8.11, -1.43, 26.82], [-11.04, -10.93, 26.83], [-8.1, -4.2, 26.29], [-11.04, -13.14, 26.16], [-2.2, -6.33, 25.92], [-6.62, -2.63, 25.92], [-11.04, -9.2, 25.41], [-6.62, -5.49, 25.37], [-11.05, -12.02, 24.94], [-3.65, -7.55, 24.93], [-3.61, -10.52, 24.46], [-5.15, -3.33, 36.48], [-8.1, -6.2, 35.87], [-3.67, -1.89, 36.01], [-8.1, -8.29, 35.53], [-3.67, -4.6, 35.62], [-8.09, -11.17, 34.89], [-9.57, -7.47, 35.05], [-3.68, -0.75, 34.78], [-9.57, -9.6, 34.58], [-3.68, -2.92, 34.11], [-9.57, -12.41, 34.05], [-9.57, -5.71, 33.6], [-5.15, -1.3, 33.7], [-9.57, -7.88, 33.21], [-5.15, -4.14, 33.07], [-9.57, -10.68, 32.66], [-8.1, -6.95, 32.55], [-5.15, -0.23, 32.17], [-8.1, -9.11, 32.11], [-5.15, -2.38, 31.73], [-8.1, -11.92, 31.59], [-5.15, -5.2, 31.2], [-3.68, -0.83, 31.19], [-8.1, -7.37, 30.77], [-3.68, -3.63, 30.65], [-8.1, -10.18, 30.24], [-9.57, -6.43, 30.12], [-8.09, -12.99, 29.69], [-9.56, -8.6, 29.7], [-3.68, -1.89, 29.3], [-9.57, -11.43, 29.17], [-3.68, -4.7, 28.77], [-5.15, -0.33, 28.72], [-9.56, -6.86, 28.34], [-5.15, -3.12, 28.25], [-9.56, -9.65, 27.81], [-8.09, -5.93, 27.67], [-9.57, -12.54, 27.21], [-8.1, -8.09, 27.26], [-5.14, -1.43, 26.82], [-8.1, -10.9, 26.79], [-5.15, -4.2, 26.29], [-8.08, -13.09, 26.15], [-8.09, -6.36, 25.84], [-3.66, -2.66, 25.95], [-8.11, -9.2, 25.27], [-3.67, -5.49, 25.43], [-8.15, -11.91, 24.95], [-9.6, -7.56, 24.93], [-9.63, -10.52, 24.46]], "largest_force_eV_per_A": 0.073}, "run_times": ["structure search with the learned potential PET-MAD and D3 (222 atoms): 410 s on 16 vCPUs (AMD EPYC).", "r²SCAN+rVV10 potentials and edges of a bulk crystal in our DFT code (2 atoms): 7 s on 16 vCPUs (Intel Xeon).", "HSE06 band edges of a bulk crystal in our DFT code (2 atoms): 6 s on 16 vCPUs (AMD EPYC).", "r²SCAN+rVV10 relaxation of a slab in our DFT code, 5 runs (72 to 222 atoms): 61 to 3,128 s each on 16 vCPUs (Intel Xeon).", "r²SCAN+rVV10 single point of a slab in our DFT code, 2 runs (222 atoms): 283 to 428 s each on 60 vCPUs (Intel Xeon).", "r²SCAN+rVV10 single point of a slab in our DFT code, 3 runs (72 to 150 atoms): 198 to 300 s each on 16 vCPUs (Intel Xeon)."]}